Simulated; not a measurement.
{"property": "nucleation of a metal on a surface: a small cluster, flat against heaped", "metal": "Ir", "atoms": 6, "substrate": "bare ZrN(100)", "series": ["Ir clusters on bare ZrN(100), by the number of atoms", "Clusters of 6 atoms on bare ZrN(100), by the metal", "Clusters of 6 Ir atoms, by the substrate"], "slab": "The slab was cut from the bulk crystal, with 4 atomic layers. The lowest 2 are held at the bulk's places. Its cell has 104 atoms. ", "method": "Plane-wave PAW DFT, with a dipole correction, a 3×3 k-mesh and 0.15 eV of Gaussian smearing, from which the energies are extrapolated to none. r²SCAN+rVV10 (cutoff 570 eV) chose the structures. RPBE (510 eV) and PBEsol (510 eV) relaxed those again wherever they give a value, with no wider search. All are on r²SCAN+rVV10's lattice. In the DFT code each final energy had a search for lower electronic states with collinear spins, which doesn't try every magnetic order. There is no spin–orbit, zero-point or thermal term, and no vibrations were calculated. The free atom is in each method's lowest state, which needn't be the real atom's.", "search": "The learned potentials PET-MAD-S v1.6.0 and PET-OMat-S v1.0.0 (with D3) and a third one relaxed 510 random, grown and altered starts, and any that split or came within 4.3 Å of its periodic image was dropped. r²SCAN+rVV10 at 450 eV on a 2×2 k-mesh shifted off Γ began to relax 20 of their low structures, and went on with 6, of which 3 had the full settings. A potential also chose some of the relaxations' steps, but every structure here ends on DFT's own forces (at most 0.06 eV/Å, or 0.08 in the other relaxed methods).", "definitions": "A cluster is heaped if an atom sits on top of others, or stands over 1.2 Å above one and clearly further from the slab, so an upright one counts. Any other is called flat, and can be tilted, puckered or even three-dimensional. Either may be a saddle. One under which a bond of the slab has parted counts apart, as reacted. Reactions, alloying and defects weren't searched for. But for their difference, the energies are of the lower of flat and heaped, and a positive binding is a gain.", "known_errors": "This method missed our own marks against measurements. In r²SCAN+rVV10, dimers' binding on metals had a median error of 47% (0.09 eV; always guessing the measured median gives 34%), too strong in 6 of 14, with the right sign in 10 of 11 changes over 0.1 eV. Lone atoms' binding, nearly all on metals, had a median error of 26% (0.53 eV; always guessing the measured median gives 15%), too strong in 21 of 26, with the right sign in 48 of 62 changes over 0.1 eV. Whether the flat cluster of six is the lower gave the observed wetting in 50 of 59 pairs, and wrongly said 'wets' in 9 and 'does not wet' in 0, while guessing that metals alone are wetted gets 50. No nitride, silica or passivated face was among these. A search of twice the effort from another seed, on 25 random pairs of this sort, ended over 0.1 eV lower for 8 of 129 structures and as much higher for 1 (by at most 1.2 eV, or 11% of that one's binding against free atoms). It found 6 forms that the first hadn't, and missed 3. With a denser mesh (and a metal one layer thicker) or a wider sheet, the binding per atom of 12 clusters of four against free atoms moved by at most 0.09 eV (2%). Heaped less flat moved by at most 0.11 eV (10% of its mean size), but for one case whose new search missed the lowest heap, by 2.0 eV.", "doubts": ["Some of these results are doubtful; see the notes after them."], "note": "Its flat form's atoms differ in height by 1.0 Å, so that form isn't a level layer.", "energies_eV": {"heaped less flat, for the whole cluster (positive if flat is lower)": {"r²SCAN+rVV10": -1.02, "RPBE": -1.18, "PBEsol": -1.49}, "binding per atom, against lone adatoms": {"r²SCAN+rVV10": 0.68, "RPBE": 0.69, "PBEsol": 0.88}, "binding of the last atom, against a lone adatom": {"r²SCAN+rVV10": 0.48, "RPBE": 0.66, "PBEsol": 0.62}, "energy per atom over the bulk metal": {"r²SCAN+rVV10": 1.16, "RPBE": 1.01, "PBEsol": 1.31}, "binding per atom, against free atoms": {"r²SCAN+rVV10": 6.42, "RPBE": 5.52, "PBEsol": 7.06}, "binding against two clusters, of 4 and 2 atoms": {"r²SCAN+rVV10": 0.77, "RPBE": 0.81, "PBEsol": 0.91}, "binding against two clusters, of 3 and 3 atoms": {"r²SCAN+rVV10": 1.34, "RPBE": 0.78, "PBEsol": 1.55}}, "agreement_on_the_sign": {"heaped less flat, for the whole cluster (positive if flat is lower)": "all 3 methods agree", "binding per atom, against lone adatoms": "all 3 methods agree"}, "structures_in_r²SCAN+rVV10": {"surface_cell_ang": [[11.67, 0.0], [0.0, 11.67]], "flat": {"shape": "three-dimensional", "raised_atoms": 0, "distances_between_neighbours_ang": [2.52, 2.52, 2.53, 2.53, 2.56, 2.64, 2.85, 2.85, 3.1, 3.11], "each_atom's_nearest_in_the_slab_ang": ["N 2.02", "N 1.96", "Zr 2.56, Zr 2.79", "Zr 2.77", "Zr 2.55, Zr 2.79", "N 1.96"], "heights_over_the_clean_slab's_highest_atom_but_H_ang": [1.75, 1.69, 2.46, 2.67, 2.45, 1.69], "largest_move_of_a_slab_atom_but_H_ang": 0.64, "bader_charge_e": -3.59, "atoms'_Hirshfeld_moments_muB": [0.0, 0.0, 0.6, 0.1, 0.6, 0.0], "moment_of_the_cell_muB": 1.2, "work_function_eV": 4.57, "binding_within_the_cluster_lifted_off_and_frozen_eV": 19.0, "binding_of_that_frozen_cluster_to_the_slab_eV": 18.51, "distance_to_its_periodic_image_ang": 6.9, "atoms_from_its_middle_ang": ["Ir 0.51 -2.51 -0.36", "Ir 2.33 -0.31 -0.43", "Ir 0.84 2.30 0.34", "Ir 0.01 -0.08 0.55", "Ir -1.67 1.80 0.33", "Ir -2.03 -1.20 -0.43"], "nearest_slab_atoms_ang": ["N 2.44 -0.33 -2.39", "N -2.13 -1.24 -2.39", "N 0.61 -3.08 -2.30", "Zr -2.56 1.02 -1.93", "Zr 1.96 1.93 -1.93", "Zr 0.14 -0.70 -2.15", "Zr -0.70 3.49 -1.67", "Zr -1.65 -3.48 -2.02", "Zr 2.86 -2.58 -2.03", "Zr 4.64 0.13 -2.11", "Zr -4.33 -1.68 -2.11", "N -0.29 1.46 -2.41", "N 1.52 4.20 -2.19", "N -3.01 3.28 -2.21", "Zr 1.04 -5.28 -2.12"]}, "heaped": {"shape": "three-dimensional", "raised_atoms": 2, "distances_between_neighbours_ang": [2.4, 2.48, 2.48, 2.49, 2.49, 2.83, 2.83, 2.85, 2.92, 3.23, 3.23], "each_atom's_nearest_in_the_slab_ang": ["N 1.99", "Zr 3.23", "N 1.99", "N 2.01", "Zr 3.85", "N 2.01"], "heights_over_the_clean_slab's_highest_atom_but_H_ang": [1.69, 3.22, 1.69, 1.73, 3.73, 1.73], "largest_move_of_a_slab_atom_but_H_ang": 0.28, "bader_charge_e": -3.13, "atoms'_Hirshfeld_moments_muB": [0.0, 0.4, 0.0, 0.0, 0.5, 0.0], "moment_of_the_cell_muB": 0.8, "work_function_eV": 4.19, "binding_within_the_cluster_lifted_off_and_frozen_eV": 19.0, "binding_of_that_frozen_cluster_to_the_slab_eV": 19.52, "distance_to_its_periodic_image_ang": 7.4, "atoms_from_its_middle_ang": ["Ir 2.39 0.17 -0.61", "Ir 0.51 -0.34 0.92", "Ir 0.78 -2.27 -0.60", "Ir -0.33 1.93 -0.57", "Ir -1.45 0.96 1.43", "Ir -1.90 -0.45 -0.57"], "nearest_slab_atoms_ang": ["N 2.64 0.23 -2.58", "N 0.81 -2.53 -2.57", "N -1.90 -0.72 -2.56", "N -0.07 2.03 -2.56", "Zr -2.40 1.60 -2.25", "Zr 0.34 -0.22 -2.31", "Zr 2.13 2.46 -2.20", "Zr 3.06 -2.04 -2.23", "Zr -1.45 -2.92 -2.20", "Zr -0.56 4.22 -2.24", "Zr -4.10 -1.12 -2.24", "Zr 1.24 -4.70 -2.28", "Zr 4.81 0.68 -2.29"]}}, "lone_adatom": {"binding_against_the_free_atom_eV": {"r²SCAN+rVV10": 5.75, "RPBE": 4.83, "PBEsol": 6.19}, "in_r²SCAN+rVV10": {"each_atom's_nearest_in_the_slab_ang": ["N 2.02"], "heights_over_the_clean_slab's_highest_atom_but_H_ang": [1.71], "largest_move_of_a_slab_atom_but_H_ang": 0.31, "bader_charge_e": -1.05, "atoms'_Hirshfeld_moments_muB": [0.9], "moment_of_the_cell_muB": 0.9, "work_function_eV": 3.02}}, "free_atom's_unpaired_electrons": {"r²SCAN+rVV10": 3.0, "RPBE": 3.0, "PBEsol": 3.0}, "bulk_metal_cohesive_energy_eV": {"r²SCAN+rVV10": 7.58, "RPBE": 6.53, "PBEsol": 8.38}, "clean_slab_in_r²SCAN+rVV10": {"work_function_eV": 2.29}, "other_runs": "Those of the lone adatom, the clean slab and the other references are in this pair's record of two atoms, and each smaller cluster's in its own.", "notes_on_the_results": {"doubts": ["The program questioned the state or energy of the heaped cluster of 5 in RPBE (density_in_vacuum), the heaped cluster in r²SCAN+rVV10 (density_in_vacuum) and the heaped cluster in RPBE (density_in_vacuum)."]}, "run_times": ["relaxations with a learned potential, and not DFT, 5 runs (110 atoms): 1 to 24 s each on one shared H100.", "search for a cluster's structures on the learned potential PET-MAD-S v1.6.0 (110 atoms): 321 s on 8 vCPUs (Intel Xeon).", "search for a cluster's structures on the learned potential PET-OMat-S v1.0.0 (110 atoms): 740 s on 8 vCPUs (AMD EPYC).", "r²SCAN+rVV10 points of a first look at a cluster, in the DFT code, 7 runs (110 atoms): 157 to 301 s each on 16 vCPUs (AMD EPYC, Intel Xeon).", "r²SCAN+rVV10 points of a first look at a cluster (first steps chosen on PET-MAD-S v1.6.0, corrected to them), in the DFT code, 7 runs (110 atoms): 164 to 647 s each on 16 vCPUs (AMD EPYC, Intel Xeon).", "r²SCAN+rVV10 points of a first look at a cluster (first steps chosen on PET-OMat-S v1.0.0, corrected to them), in the DFT code, 6 runs (110 atoms): 134 to 552 s each on 16 vCPUs (AMD EPYC, Intel Xeon).", "r²SCAN+rVV10 points that relax a cluster (first steps chosen on PET-OMat-S v1.0.0, corrected to them), in the DFT code, 2 runs (110 atoms): 192 to 1,076 s each on 16 vCPUs (AMD EPYC, Intel Xeon).", "r²SCAN+rVV10 points that relax a cluster, with the search for lower states (first steps chosen on PET-OMat-S v1.0.0, corrected to them), in the DFT code (110 atoms): 886 s on 32 vCPUs (AMD EPYC).", "r²SCAN+rVV10 points that relax a cluster, with the search for lower states (first steps chosen on PET-MAD-S v1.6.0, corrected to them), in the DFT code, 2 runs (110 atoms): 1,012 to 2,242 s each on 32 vCPUs (AMD EPYC).", "RPBE points that relax a cluster, with the search for lower states (first steps chosen on PET-OMat-S v1.0.0, corrected to them), in the DFT code (110 atoms): 298 s on 32 vCPUs (AMD EPYC).", "PBEsol points that relax a cluster, with the search for lower states (first steps chosen on PET-OMat-S v1.0.0, corrected to them), in the DFT code (110 atoms): 400 s on 32 vCPUs (AMD EPYC).", "r²SCAN+rVV10 single points of a cluster lifted off its slab, with the search for lower states, in the DFT code, 2 runs (6 atoms): 499 to 539 s each on 8 vCPUs (AMD EPYC).", "RPBE points that relax a cluster, with the search for lower states (first steps chosen on PET-MAD-S v1.6.0, corrected to them), in the DFT code (110 atoms): 1,167 s on 32 vCPUs (Intel Xeon).", "PBEsol points that relax a cluster, with the search for lower states (first steps chosen on PET-MAD-S v1.6.0, corrected to them), in the DFT code (110 atoms): 358 s on 32 vCPUs (AMD EPYC)."]}